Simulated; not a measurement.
{"formula": "BaSrCmNbO6", "space_group": "P-1", "property": "magnetic ground state among collinear orders", "method": {"name": "r²SCAN", "program": "dft", "known_error": "On compounds of Ce, Yb and the actinides in our tests, it told rightly whether a magnet has a net moment or is an antiferromagnet in 29 of 41, and gave moments to 30 of 43 that have no magnetic order."}, "notes": ["The moments are spins alone, and a site's is that within a sphere whose radius is about 0.4 of its atom's shortest bond.", "A label such as Cm1 counts that element's sites, in the structure's order.", "The values with spin–orbit coupling rest on a further run, with no atom moved and the spins started along c. All the others leave it out.", "Nearly all the compounds of Cm from which the hull is built are copies of like elements' compounds, so a missing competing phase is likelier than usual.", "The gap in r²SCAN is typically 20 to 30% too narrow, by our tests.", "With spin–orbit coupling a gap in r²SCAN is usually too narrow, so it needn't be nearer the real one than the gap without."], "caution": "Some of these results are doubtful; see the notes after them.", "values": {"magnetic_order": "antiferromagnetic", "kind_of_order_is_decided_in_this_method": false, "net_moment_μB_per_formula_unit": 0.0, "site_moments_μB": {"Cm1": [6.32, -6.32], "Cm2": [6.32, -6.32]}, "with_spin_orbit": {"sizes_of_spin_moments_μB": {"Cm": 6.14}}, "without_it_on_the_same_k_points": {"sizes_of_spin_moments_μB": {"Cm": 6.32}}, "list_of_orders": [{"order": "the ground state's order (spins opposed in 1/3 of the Cm1–Cm2 pairs at 5.98 Å, none of the Cm1–Cm1 pairs at 5.98 Å, all at 6.00 Å and all of the Cm1–Cm2 pairs at 6.02 Å)", "energy_meV_per_magnetic_atom": -0.5}, {"order": "spins opposed in 2/3 of the Cm1–Cm2 pairs at 5.98 Å, none of the Cm1–Cm1 pairs at 5.98 Å, all at 6.00 Å and none of the Cm1–Cm2 pairs at 6.02 Å", "energy_meV_per_magnetic_atom": -0.5}, {"order": "spins opposed in 2/3 of the Cm1–Cm2 pairs at 5.98 Å, all of the Cm1–Cm1 pairs at 5.98 Å, none at 6.00 Å and none of the Cm1–Cm2 pairs at 6.02 Å", "energy_meV_per_magnetic_atom": -0.5}, {"order": "spins opposed in all of the Cm1–Cm2 pairs at 5.98 Å, none of the Cm1–Cm1 pairs at 5.98 Å, none at 6.00 Å and all of the Cm1–Cm2 pairs at 6.02 Å", "energy_meV_per_magnetic_atom": -0.2}, {"order": "parallel spins", "energy_meV_per_magnetic_atom": 0}]}, "structure": {"cell": {"a": 5.982, "b": 6.002, "c": 8.462, "alpha": 89.6, "beta": 89.62, "gamma": 89.74}, "sites": [["Ba", "2i", 0.0048, 0.5211, 0.2501], ["Sr", "2i", 0.4934, 0.0301, 0.2485], ["Cm", "1a", 0, 0, 0], ["Cm", "1h", 0.5, 0.5, 0.5], ["Nb", "1b", 0, 0, 0.5], ["Nb", "1e", 0.5, 0.5, 0], ["O", "2i", 0.0817, -0.0061, 0.7301], ["O", "2i", 0.2015, 0.261, 0.4681], ["O", "2i", 0.2353, 0.3022, 0.0258], ["O", "2i", 0.2616, 0.8008, 0.4511], ["O", "2i", 0.3097, 0.7702, 0.0467], ["O", "2i", 0.4382, 0.5409, 0.7696]], "relaxed_in": "r²SCAN", "starting_structure": "a guess, made by putting other elements into another crystal's structure, with its cell estimated from like compounds, by learned potentials and a fit to DFT's volumes"}, "ground_state": {"method": "r²SCAN", "program": "dft", "energy_above_hull_meV_per_atom": 13}, "notes_on_the_results": {"notes": ["By their coarse meshes of k-points, the list's energies can be several meV off.", "The lowest orders that were compared lie within 1 meV per magnetic atom of each other, so in this method the crystal would order only below about 10 K, if at all, unless other pairs of spins couple more strongly.", "The magnetic order is undecided, since the lowest states are too close to rank with confidence. One of them has a net moment of 7.0 μB per formula unit, and the values are for another. Spins are opposed in 1/3 of the Cm1–Cm2 pairs at 5.98 Å and in none of the Cm1–Cm1 pairs at 5.98 Å. The spins form alternating (011) layers, 4.9 Å apart.", "This is the lowest state found from 12 collinear starts. The list's distances and energies, per Cm, are from rougher runs with fewer k-points, on the structure relaxed from parallel spins. With the full k-points, and relaxed only where that promised a gain, this state lies 0.4 meV per Cm below parallel spins. Relaxing this order promised next to no gain, so its structure is the one to which the parallel start relaxed. The gap depends on the order: in r²SCAN and on the same k-points, another state, with a net moment of 7.0 μB per formula unit, has a gap that is 0.30 eV narrower. The list leaves out further states, from −0.5 up.", "The ground state's band edges weren't searched for again with spin–orbit coupling, so its gap with that may be too wide."]}}